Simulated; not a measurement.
{"material": "Pnma TiB(101) on Pnma BaI₂(001)", "family": "metals on semiconductors and insulators", "design": {"substrate": "BaI2", "film": "TiB", "fit": 1}, "method": "One abrupt interface between two stoichiometric slabs in vacuum, at 0 K, with the film strained to the substrate. Indices are on the axes of each space group's standard setting. Each crystal was relaxed beforehand in r²SCAN+rVV10 in VASP. The learned potential PET-MAD ranked its faces and endings, and with D3 chose the arrangement, and but for magnetic metals and some other magnets set the film's thinning and inner displacements and each slab's far face, which DFT holds as they are. r²SCAN+rVV10 in our DFT code (PAW, 480 eV, dipole correction) relaxed up to 6 Å on each side of the interface, and the same atoms of each slab alone, for up to three pairs of endings. The values are those of the pair with the highest work of separation less the cost of its two cuts, which is the potential's less what the bare slabs gain in DFT. Band edges are those of the unstrained bulk crystals in HSE06, plus any spin–orbit shift from r²SCAN in VASP, lined up by the atoms' potentials in each slab's middle, and followed to the interface along any field there.", "check_against_measurements": {"summary": "The barriers were compared with published measurements on 249 pairs, whatever face was measured and with a pair's two barriers related by its measured gap, and were 0.45 eV off for electrons and 0.53 for holes (root mean square), with the largest misses on wide gaps. Their differences between two substrates under one metal beat predicting none, though for electrons only narrowly without the gaps of over 5 eV, but those between two metals on one substrate didn't: they were 0.44 eV off against 0.38, though 70% of those measured at 0.2 eV or more had the right sign. The works were compared with those of 62 pairs, mostly from liquid drops on ceramics or glass and then raised by 28% (the median by which the solid metals' calculated surface energies exceed their liquids' measured surface tensions), and were 0.76 J/m² too high on average, most of all on nitrides, SiC and diamond, and their differences were worse than predicting none (1.04 against 0.54 J/m²). The dipole is unchecked. Where two metals' barriers were calculated to differ by 0.65 eV or more, the measured difference was typically a third of that, so a ranking of metals is the calculation's, and may not hold in real contacts. The 25 electron barriers that were calculated at 0.6 eV or less, with 1.5 eV or more for holes, were 0.5 eV too low on average. About a fifth of the library was added after this comparison: most of its magnets, ordered alloys and semimetals, every crystal of over 24 atoms, and those with Pr, Nd or a noble gas. Eleven electron barriers with those metals, seven of them Cr's, were then 0.77 eV off, or 0.43 without Cr on BN, which was 2.2 eV too low. Three more were stopped unfinished.", "properties": {"electron barrier": {"bar": "missed, with an error in a change of substrate of 0.63 eV, against a bar of 0.40 and 1.31 for predicting no change", "least_change_taken_as_resolved": "0.65 eV"}, "hole barrier": {"bar": "missed, with an error in a change of substrate of 0.80 eV, against a bar of 0.40 and 1.71 for predicting no change", "least_change_taken_as_resolved": "0.8 eV"}}, "failed": {"a barrier's change between two metals on one substrate": "an error of 0.44 eV, against a bar of 0.40 and 0.38 for predicting no change", "work of separation": "an error in a change of 1.04 J/m², against a bar of 0.45 and 0.54 for predicting no change"}}, "known_limit": "Against measurements of liquid metals on crystals with a gap, this method's works of separation did worse than predicting no change. They are those of ideal, clean faces, and can be many times the measured ones, above all on diamond, SiC and nitrides.", "warnings": ["Nothing tests how far the two crystals would react in time, or whether this interface could be grown. Other faces, endings or oxygen contents can give very different values."], "caution": "Some of these results are doubtful; see the notes after them.", "substrate": {"formula": "BaI2", "space_group": "Pnma", "lattice_lengths_A": [8.895, 5.285, 10.696], "face": "(001)", "cells_in_the_ending": 1, "outer_planes_before_relaxing": "I, Ba at 0.5 Å, I at 1.0 Å, I at 2.5 Å", "on_the_relaxed_bare_face": "each element's outermost atom lies at a depth of 0.0 Å for I and 0.9 Å for Ba", "hse06_gap_eV": 3.9, "r2scan_rvv10_gap_without_spin_orbit_coupling_eV": 3.68, "spin_orbit_coupling_included": true, "bare_ionisation_energy_eV": 5.9, "bare_electron_affinity_eV": 2.01}, "film": {"formula": "TiB", "space_group": "Pnma", "lattice_lengths_A": [6.101, 3.047, 4.554], "face": "(101)", "cells_in_the_ending": 1, "outer_planes_before_relaxing": "Ti, Ti at 0.4 Å, TiB at 1.4 Å, B at 1.8 Å", "on_the_relaxed_bare_face": "each element's outermost atom lies at a depth of 0.0 Å for Ti and 1.5 Å for B", "note": "The lattice lengths are the unstrained crystal's, and the bare levels the strained film's.", "bare_work_function_eV": 3.93}, "fit": "6 cells of TiB(101) on 3 of BaI₂(001), with [010] along [100], in 141.0 Å² and 264 atoms; the film is strained by +4.1% and −2.7% in the plane and −0.1% along its normal", "values": {"electron_barrier_eV": 0.48, "hole_barrier_eV": 3.41, "work_of_separation_J_per_m2": 0.81, "shortest_distance_across_A": 2.85, "interface_dipole_eV": 1.44}, "standard_errors": {}, "definitions": {"electron_barrier_eV": "The substrate's conduction edge less the Fermi level.", "hole_barrier_eV": "The Fermi level less the substrate's valence edge.", "work_of_separation_J_per_m2": "The energy to part the interface into two relaxed slabs, with the film still strained.", "shortest_distance_across_A": "The shortest distance between an atom of the substrate and one of the film.", "interface_dipole_eV": "How far joining raises the film's levels against the substrate's, from where a common vacuum level puts them."}, "search": ["the learned potential PET-MAD, with D3's dispersion, relaxed 30 placings of 3 pairs of endings, and has a work of separation of 1.10 J/m² for this one", "BaI₂ ends, before relaxing and in one cell of its face, in I, Ba at 0.5 Å, I at 1.0 Å, I at 2.5 Å", "TiB ends, before relaxing and in one cell of its face, in Ti, Ti at 0.4 Å, TiB at 1.4 Å, B at 1.8 Å"], "other_endings": ["in the same DFT with TiB ending in TiB, B at 0.5 Å, B₂ at 1.1 Å, Ti at 1.5 Å, which ranks 0.06 J/m² behind: electron barrier 1.28 eV, hole barrier 2.61 eV, dipole +0.90 eV and work of separation 0.76 J/m², with a bare work function of 4.19 eV for TiB and Ti–I nearest across (its joined cell's furthest atom, of I, moved 0.78 Å)", "in the same DFT with TiB ending in Ti, TiB at 1.0 Å, B at 1.4 Å, B₂ at 2.0 Å, which ranks 0.17 J/m² behind: electron barrier 0.66 eV, hole barrier 3.24 eV, dipole +0.62 eV and work of separation 0.83 J/m², with a bare work function of 3.29 eV for TiB and Ti–I nearest across (its joined cell's furthest atom, of Ba, moved 1.11 Å)"], "bonding": "shortest distance across 2.85 Å (Ti–I, the film's atom first); contacts within 1.17 times their covalent radii and 0.7 Å of both atoms' shortest: Ti–I 9.9 per nm² at 2.85–3.29 Å, Ti–Ba 3.5 per nm² at 3.23–3.80 Å", "structure": {"cell_A": [[0.0, 8.895, 0.0], [-15.855, 0.0, 0.0], [0.0, 0.0, 50.4]], "symbols": "I Ba I I Ba I I Ba I I Ba I I Ba I I Ba I I Ba I I Ba I I Ba I I Ba I I Ba I I Ba I I Ba I I Ba I I Ba I I Ba I I Ba I I Ba I I Ba I I Ba I I Ba I I Ba I I Ba I I Ba I Ti B B B B Ti Ti Ti Ti B B B B Ti Ti Ti Ti B B B B Ti Ti Ti Ti B B B B Ti Ti Ti Ti B B B B Ti Ti Ti Ti B B B B Ti Ti Ti Ti B B B B Ti Ti Ti Ti B B B B Ti Ti Ti Ti B B B B Ti Ti Ti Ti B B B B Ti Ti Ti Ti B B B B Ti Ti Ti Ti B B B B Ti Ti Ti Ti B B B B Ti Ti Ti Ti B B B B Ti Ti Ti Ti B B B B Ti Ti Ti Ti B B B B Ti Ti Ti Ti B B B B Ti Ti Ti Ti B B B B Ti Ti Ti Ti B B B B Ti Ti Ti Ti B B B B Ti Ti Ti Ti B B B B Ti Ti Ti Ti B B B B Ti Ti Ti Ti B B B B Ti Ti Ti Ti B B B B Ti Ti Ti", "substrate_atoms": 72, "positions_from_the_learned_potential_A": [[-6.62, 8.77, 7.64], [-9.26, 6.72, 8.5], [-9.25, 3.15, 8.45], [-6.62, 5.6, 10.31], [-6.62, 2.14, 10.6], [-9.25, 8.65, 11.35], [-9.25, 4.21, 13.04], [-6.61, 6.66, 13.56], [-6.61, 1.27, 14.09], [-9.25, 7.62, 15.59], [-9.25, 2.24, 16.12], [-6.61, 4.69, 16.63], [-6.61, 0.24, 18.39], [-9.25, 6.69, 18.91], [-9.25, 3.17, 19.44], [-6.61, 5.72, 20.93], [-6.61, 2.21, 21.47], [-9.25, 8.66, 21.98], [-9.16, 4.65, 23.66], [-6.48, 6.85, 24.15], [-6.62, 1.34, 24.83], [-9.14, 7.86, 26.94], [-9.47, 2.58, 26.27], [-6.69, 4.68, 27.57], [-1.33, 8.77, 7.64], [-3.97, 6.72, 8.5], [-3.97, 3.15, 8.45], [-1.33, 5.6, 10.31], [-1.33, 2.14, 10.6], [-3.97, 8.65, 11.35], [-3.96, 4.21, 13.04], [-1.32, 6.66, 13.56], [-1.32, 1.27, 14.09], [-3.96, 7.62, 15.59], [-3.96, 2.24, 16.12], [-1.32, 4.69, 16.63], [-1.32, 0.24, 18.39], [-3.96, 6.69, 18.91], [-3.96, 3.17, 19.44], [-1.32, 5.72, 20.93], [-1.32, 2.21, 21.47], [-3.96, 8.66, 21.98], [-3.98, 4.36, 23.85], [-1.47, 6.89, 24.1], [-1.0, 1.3, 24.89], [-4.04, 7.61, 26.76], [-3.8, 2.14, 26.66], [-1.45, 4.77, 27.09], [-11.9, 8.77, 7.64], [-14.54, 6.72, 8.5], [-14.54, 3.15, 8.45], [-11.9, 5.6, 10.31], [-11.9, 2.14, 10.6], [-14.54, 8.65, 11.35], [-14.53, 4.21, 13.04], [-11.89, 6.66, 13.56], [-11.89, 1.27, 14.09], [-14.53, 7.62, 15.59], [-14.53, 2.24, 16.12], [-11.89, 4.69, 16.63], [-11.89, 0.24, 18.39], [-14.53, 6.69, 18.91], [-14.53, 3.17, 19.44], [-11.89, 5.72, 20.93], [-11.89, 2.21, 21.47], [-14.53, 8.66, 21.98], [-14.6, 4.66, 23.93], [-11.87, 6.85, 24.01], [-12.14, 1.2, 24.83], [-14.65, 7.87, 27.61], [-14.29, 2.74, 26.9], [-11.87, 5.12, 27.01], [-1.71, 6.29, 42.76], [-3.33, 4.81, 42.47], [-15.16, 6.29, 42.26], [-0.05, 4.81, 42.03], [-3.77, 6.29, 41.76], [-5.63, 4.81, 41.6], [-2.31, 4.81, 40.46], [-15.74, 6.29, 40.11], [-4.54, 6.29, 39.28], [-14.3, 4.81, 39.01], [-2.16, 6.29, 38.74], [-3.0, 4.81, 38.25], [-14.56, 6.29, 38.07], [-0.57, 4.81, 37.8], [-5.22, 4.81, 36.92], [-2.72, 6.29, 36.5], [-15.3, 6.3, 35.62], [-1.3, 4.81, 35.36], [-4.97, 6.29, 35.14], [-13.74, 4.81, 34.64], [-1.55, 6.3, 34.42], [-3.41, 4.81, 34.18], [-0.13, 4.82, 33.3], [-5.58, 6.3, 32.86], [-2.27, 6.3, 31.97], [-4.12, 4.82, 31.76], [-15.72, 6.3, 31.5], [-0.71, 4.82, 31.02], [-4.36, 6.3, 30.82], [-14.17, 4.79, 30.55], [-2.94, 4.79, 29.73], [-0.52, 6.29, 29.29], [-9.64, 6.29, 42.76], [-11.26, 4.81, 42.47], [-7.23, 6.29, 42.26], [-7.98, 4.81, 42.03], [-11.7, 6.29, 41.76], [-13.56, 4.81, 41.6], [-10.23, 4.81, 40.46], [-7.81, 6.29, 40.11], [-12.47, 6.29, 39.28], [-6.37, 4.81, 39.01], [-10.09, 6.29, 38.74], [-10.93, 4.81, 38.25], [-6.63, 6.29, 38.07], [-8.5, 4.81, 37.8], [-13.15, 4.81, 36.92], [-10.65, 6.29, 36.5], [-7.37, 6.3, 35.62], [-9.22, 4.81, 35.36], [-12.9, 6.29, 35.14], [-5.81, 4.81, 34.65], [-9.48, 6.29, 34.42], [-11.33, 4.81, 34.17], [-8.05, 4.82, 33.29], [-13.5, 6.29, 32.85], [-10.2, 6.29, 31.96], [-12.03, 4.81, 31.73], [-7.79, 6.29, 31.5], [-8.61, 4.81, 31.0], [-12.29, 6.29, 30.81], [-6.2, 4.82, 30.54], [-10.83, 4.76, 29.67], [-8.44, 6.3, 29.27], [-1.71, 0.36, 42.76], [-3.33, 7.78, 42.47], [-15.16, 0.36, 42.26], [-0.05, 7.77, 42.03], [-3.77, 0.36, 41.76], [-5.63, 7.77, 41.6], [-2.31, 7.77, 40.46], [-15.74, 0.36, 40.11], [-4.54, 0.36, 39.28], [-14.3, 7.77, 39.01], [-2.16, 0.36, 38.74], [-3.0, 7.77, 38.25], [-14.56, 0.36, 38.07], [-0.57, 7.77, 37.8], [-5.22, 7.78, 36.92], [-2.72, 0.36, 36.5], [-15.3, 0.37, 35.62], [-1.3, 7.78, 35.36], [-4.97, 0.36, 35.14], [-13.74, 7.78, 34.64], [-1.55, 0.36, 34.43], [-3.4, 7.77, 34.18], [-0.13, 7.77, 33.29], [-5.58, 0.36, 32.87], [-2.27, 0.35, 32.0], [-4.1, 7.77, 31.74], [-15.71, 0.36, 31.51], [-0.7, 7.79, 30.98], [-4.36, 0.37, 30.86], [-14.13, 7.77, 30.51], [-2.97, 7.84, 29.65], [-0.58, 0.45, 29.3], [-9.64, 0.36, 42.76], [-11.26, 7.78, 42.47], [-7.23, 0.36, 42.26], [-7.98, 7.77, 42.03], [-11.7, 0.36, 41.76], [-13.56, 7.77, 41.6], [-10.23, 7.77, 40.46], [-7.81, 0.36, 40.11], [-12.47, 0.36, 39.28], [-6.37, 7.77, 39.01], [-10.09, 0.36, 38.74], [-10.93, 7.77, 38.25], [-6.63, 0.36, 38.07], [-8.5, 7.77, 37.8], [-13.15, 7.78, 36.92], [-10.65, 0.36, 36.5], [-7.37, 0.37, 35.62], [-9.22, 7.78, 35.36], [-12.9, 0.36, 35.14], [-5.81, 7.78, 34.65], [-9.48, 0.36, 34.43], [-11.33, 7.77, 34.17], [-8.06, 7.77, 33.3], [-13.5, 0.36, 32.86], [-10.2, 0.35, 31.99], [-12.04, 7.77, 31.74], [-7.79, 0.35, 31.53], [-8.64, 7.78, 30.99], [-12.3, 0.37, 30.83], [-6.23, 7.79, 30.58], [-10.86, 7.79, 29.69], [-8.48, 0.41, 29.32], [-1.71, 3.33, 42.76], [-3.33, 1.84, 42.47], [-15.16, 3.33, 42.26], [-0.05, 1.84, 42.03], [-3.77, 3.33, 41.76], [-5.63, 1.84, 41.6], [-2.31, 1.84, 40.46], [-15.74, 3.33, 40.11], [-4.54, 3.33, 39.28], [-14.3, 1.84, 39.01], [-2.16, 3.33, 38.74], [-3.0, 1.84, 38.25], [-14.56, 3.33, 38.07], [-0.57, 1.84, 37.8], [-5.22, 1.85, 36.92], [-2.72, 3.32, 36.5], [-15.3, 3.33, 35.62], [-1.3, 1.84, 35.36], [-4.97, 3.33, 35.14], [-13.74, 1.85, 34.64], [-1.55, 3.33, 34.43], [-3.41, 1.85, 34.19], [-0.12, 1.84, 33.31], [-5.58, 3.34, 32.87], [-2.27, 3.34, 32.02], [-4.13, 1.85, 31.81], [-15.72, 3.34, 31.54], [-0.71, 1.84, 31.07], [-4.37, 3.33, 30.86], [-14.17, 1.86, 30.58], [-2.92, 1.84, 29.85], [-0.65, 3.29, 29.36], [-9.64, 3.33, 42.76], [-11.26, 1.84, 42.47], [-7.23, 3.33, 42.26], [-7.98, 1.84, 42.03], [-11.7, 3.33, 41.76], [-13.56, 1.84, 41.6], [-10.23, 1.84, 40.46], [-7.81, 3.33, 40.11], [-12.47, 3.33, 39.28], [-6.37, 1.84, 39.01], [-10.09, 3.33, 38.74], [-10.93, 1.84, 38.25], [-6.63, 3.33, 38.07], [-8.5, 1.84, 37.8], [-13.15, 1.85, 36.92], [-10.65, 3.32, 36.5], [-7.37, 3.33, 35.62], [-9.22, 1.84, 35.36], [-12.9, 3.33, 35.14], [-5.81, 1.85, 34.65], [-9.48, 3.33, 34.43], [-11.33, 1.84, 34.18], [-8.05, 1.84, 33.31], [-13.5, 3.33, 32.86], [-10.19, 3.33, 31.99], [-12.05, 1.85, 31.77], [-7.77, 3.33, 31.55], [-8.63, 1.84, 31.06], [-12.29, 3.33, 30.83], [-6.22, 1.83, 30.57], [-10.85, 1.85, 29.76], [-8.42, 3.27, 29.36]], "relaxed_positions_A": [[-6.62, 8.77, 7.64], [-9.26, 6.72, 8.5], [-9.25, 3.15, 8.45], [-6.62, 5.6, 10.31], [-6.62, 2.14, 10.6], [-9.25, 8.65, 11.35], [-9.25, 4.21, 13.04], [-6.61, 6.66, 13.56], [-6.61, 1.27, 14.09], [-9.25, 7.62, 15.59], [-9.25, 2.24, 16.12], [-6.61, 4.69, 16.63], [-6.61, 0.24, 18.39], [-9.25, 6.69, 18.91], [-9.25, 3.17, 19.44], [-6.61, 5.72, 20.93], [-6.61, 2.21, 21.47], [-9.25, 8.66, 21.98], [-9.21, 4.48, 23.56], [-6.55, 6.76, 24.38], [-6.66, 1.29, 24.74], [-9.22, 7.78, 26.84], [-9.43, 2.56, 26.39], [-6.69, 4.73, 27.48], [-1.33, 8.77, 7.64], [-3.97, 6.72, 8.5], [-3.97, 3.15, 8.45], [-1.33, 5.6, 10.31], [-1.33, 2.14, 10.6], [-3.97, 8.65, 11.35], [-3.96, 4.21, 13.04], [-1.32, 6.66, 13.56], [-1.32, 1.27, 14.09], [-3.96, 7.62, 15.59], [-3.96, 2.24, 16.12], [-1.32, 4.69, 16.63], [-1.32, 0.24, 18.39], [-3.96, 6.69, 18.91], [-3.96, 3.17, 19.44], [-1.32, 5.72, 20.93], [-1.32, 2.21, 21.47], [-3.96, 8.66, 21.98], [-4.03, 4.31, 23.78], [-1.46, 6.86, 24.26], [-1.24, 1.33, 24.8], [-4.01, 7.64, 26.68], [-4.07, 2.25, 26.85], [-1.53, 4.72, 27.07], [-11.9, 8.77, 7.64], [-14.54, 6.72, 8.5], [-14.54, 3.15, 8.45], [-11.9, 5.6, 10.31], [-11.9, 2.14, 10.6], [-14.54, 8.65, 11.35], [-14.53, 4.21, 13.04], [-11.89, 6.66, 13.56], [-11.89, 1.27, 14.09], [-14.53, 7.62, 15.59], [-14.53, 2.24, 16.12], [-11.89, 4.69, 16.63], [-11.89, 0.24, 18.39], [-14.53, 6.69, 18.91], [-14.53, 3.17, 19.44], [-11.89, 5.72, 20.93], [-11.89, 2.21, 21.47], [-14.53, 8.66, 21.98], [-14.59, 4.54, 23.8], [-11.84, 6.78, 24.17], [-12.08, 1.21, 24.76], [-14.76, 7.84, 27.44], [-14.45, 2.55, 26.84], [-11.97, 4.93, 27.0], [-1.69, 6.26, 42.76], [-3.31, 4.78, 42.47], [-15.14, 6.26, 42.26], [-0.02, 4.78, 42.03], [-3.75, 6.26, 41.76], [-5.61, 4.78, 41.61], [-2.28, 4.78, 40.47], [-15.71, 6.26, 40.11], [-4.52, 6.26, 39.29], [-14.27, 4.78, 39.02], [-2.14, 6.26, 38.75], [-2.98, 4.78, 38.26], [-14.53, 6.26, 38.08], [-0.55, 4.77, 37.81], [-5.2, 4.78, 36.92], [-2.7, 6.26, 36.51], [-15.28, 6.26, 35.63], [-1.27, 4.78, 35.37], [-4.94, 6.26, 35.14], [-13.71, 4.78, 34.65], [-1.53, 6.26, 34.42], [-3.38, 4.78, 34.18], [-0.09, 4.79, 33.3], [-5.54, 6.27, 32.86], [-2.24, 6.26, 31.97], [-4.09, 4.78, 31.75], [-15.68, 6.26, 31.49], [-0.67, 4.78, 31.02], [-4.32, 6.26, 30.82], [-14.12, 4.76, 30.53], [-2.94, 4.77, 29.72], [-0.5, 6.24, 29.29], [-9.61, 6.26, 42.76], [-11.24, 4.78, 42.47], [-7.21, 6.26, 42.26], [-7.95, 4.78, 42.03], [-11.68, 6.26, 41.76], [-13.54, 4.78, 41.61], [-10.21, 4.78, 40.47], [-7.79, 6.26, 40.11], [-12.45, 6.26, 39.29], [-6.35, 4.78, 39.02], [-10.06, 6.26, 38.75], [-10.9, 4.78, 38.26], [-6.6, 6.26, 38.08], [-8.47, 4.77, 37.81], [-13.12, 4.78, 36.92], [-10.63, 6.26, 36.51], [-7.35, 6.26, 35.63], [-9.2, 4.78, 35.37], [-12.87, 6.26, 35.14], [-5.79, 4.78, 34.65], [-9.45, 6.26, 34.43], [-11.3, 4.78, 34.17], [-8.02, 4.78, 33.29], [-13.46, 6.26, 32.86], [-10.16, 6.26, 31.96], [-12.0, 4.78, 31.73], [-7.76, 6.26, 31.49], [-8.58, 4.78, 31.02], [-12.25, 6.26, 30.81], [-6.17, 4.79, 30.52], [-10.86, 4.74, 29.65], [-8.46, 6.23, 29.26], [-1.69, 0.33, 42.76], [-3.31, 7.74, 42.47], [-15.14, 0.33, 42.26], [-0.02, 7.74, 42.03], [-3.75, 0.33, 41.76], [-5.61, 7.74, 41.61], [-2.28, 7.74, 40.47], [-15.71, 0.33, 40.11], [-4.52, 0.33, 39.29], [-14.27, 7.74, 39.02], [-2.14, 0.33, 38.75], [-2.98, 7.74, 38.26], [-14.53, 0.33, 38.08], [-0.55, 7.74, 37.81], [-5.2, 7.75, 36.92], [-2.7, 0.32, 36.51], [-15.28, 0.33, 35.63], [-1.27, 7.74, 35.37], [-4.94, 0.33, 35.14], [-13.72, 7.74, 34.65], [-1.53, 0.33, 34.42], [-3.37, 7.74, 34.18], [-0.09, 7.74, 33.29], [-5.54, 0.33, 32.88], [-2.23, 0.31, 32.0], [-4.07, 7.74, 31.74], [-15.67, 0.32, 31.51], [-0.65, 7.74, 31.0], [-4.32, 0.33, 30.86], [-14.09, 7.74, 30.5], [-2.98, 7.78, 29.65], [-0.56, 0.38, 29.31], [-9.61, 0.33, 42.76], [-11.24, 7.74, 42.47], [-7.21, 0.33, 42.26], [-7.95, 7.74, 42.03], [-11.68, 0.33, 41.76], [-13.54, 7.74, 41.61], [-10.21, 7.74, 40.47], [-7.79, 0.33, 40.11], [-12.45, 0.33, 39.29], [-6.35, 7.74, 39.02], [-10.06, 0.33, 38.75], [-10.9, 7.74, 38.26], [-6.6, 0.33, 38.08], [-8.47, 7.74, 37.81], [-13.12, 7.75, 36.92], [-10.63, 0.32, 36.51], [-7.35, 0.33, 35.63], [-9.2, 7.74, 35.37], [-12.87, 0.33, 35.14], [-5.79, 7.74, 34.65], [-9.46, 0.33, 34.43], [-11.3, 7.74, 34.17], [-8.02, 7.74, 33.29], [-13.47, 0.33, 32.87], [-10.16, 0.32, 31.99], [-12.01, 7.74, 31.74], [-7.76, 0.32, 31.51], [-8.6, 7.74, 31.0], [-12.25, 0.34, 30.83], [-6.19, 7.75, 30.56], [-10.88, 7.77, 29.68], [-8.48, 0.37, 29.3], [-1.69, 3.29, 42.76], [-3.31, 1.81, 42.47], [-15.14, 3.29, 42.26], [-0.02, 1.81, 42.03], [-3.75, 3.3, 41.76], [-5.61, 1.81, 41.61], [-2.28, 1.81, 40.47], [-15.71, 3.29, 40.11], [-4.52, 3.3, 39.29], [-14.27, 1.81, 39.02], [-2.14, 3.29, 38.75], [-2.98, 1.81, 38.26], [-14.53, 3.3, 38.08], [-0.55, 1.81, 37.81], [-5.2, 1.82, 36.92], [-2.7, 3.29, 36.51], [-15.28, 3.3, 35.63], [-1.27, 1.81, 35.37], [-4.94, 3.3, 35.14], [-13.72, 1.81, 34.65], [-1.53, 3.3, 34.43], [-3.38, 1.81, 34.19], [-0.09, 1.81, 33.3], [-5.54, 3.29, 32.87], [-2.24, 3.31, 32.01], [-4.09, 1.81, 31.79], [-15.69, 3.3, 31.52], [-0.67, 1.81, 31.07], [-4.31, 3.29, 30.84], [-14.12, 1.83, 30.56], [-2.87, 1.8, 29.84], [-0.62, 3.26, 29.34], [-9.61, 3.29, 42.76], [-11.24, 1.81, 42.47], [-7.21, 3.29, 42.26], [-7.95, 1.81, 42.03], [-11.68, 3.3, 41.76], [-13.54, 1.81, 41.61], [-10.21, 1.81, 40.47], [-7.79, 3.29, 40.11], [-12.45, 3.3, 39.29], [-6.35, 1.81, 39.02], [-10.06, 3.29, 38.75], [-10.9, 1.81, 38.26], [-6.6, 3.3, 38.08], [-8.47, 1.81, 37.81], [-13.12, 1.82, 36.92], [-10.63, 3.29, 36.51], [-7.35, 3.3, 35.63], [-9.2, 1.81, 35.37], [-12.87, 3.3, 35.14], [-5.79, 1.81, 34.66], [-9.46, 3.3, 34.42], [-11.31, 1.81, 34.18], [-8.02, 1.81, 33.3], [-13.47, 3.3, 32.87], [-10.15, 3.3, 31.99], [-12.0, 1.81, 31.76], [-7.74, 3.3, 31.54], [-8.59, 1.81, 31.05], [-12.25, 3.29, 30.84], [-6.19, 1.79, 30.56], [-10.82, 1.82, 29.76], [-8.38, 3.26, 29.36]], "largest_force_eV_per_A": 0.036}, "notes_on_the_results": {"warnings": ["The joined cell has rearranged, moving an atom of I in BaI₂ by 1.2 Å, and another search could end elsewhere."]}, "run_times": ["structure search with the learned potential PET-MAD and D3 (264 atoms): 743 s on 16 vCPUs (AMD EPYC).", "r²SCAN+rVV10 potentials and edges of a bulk crystal in our DFT code (12 atoms): 6 s on 16 vCPUs (AMD EPYC).", "HSE06 band edges of a bulk crystal in our DFT code (12 atoms): 20 s on 16 vCPUs (AMD EPYC).", "r²SCAN+rVV10 relaxation of a slab in our DFT code, 7 runs (72 to 264 atoms): 87 to 4,156 s each on 16 vCPUs (Intel Xeon).", "r²SCAN+rVV10 single point of a slab in our DFT code, 3 runs (264 atoms): 417 to 746 s each on 60 vCPUs (AMD EPYC, Intel Xeon).", "r²SCAN+rVV10 single point of a slab in our DFT code, 3 runs (72 to 192 atoms): 86 to 304 s each on 16 vCPUs (Intel Xeon).", "r²SCAN+rVV10 relaxation of a slab in our DFT code (192 atoms): 2,463 s on 16 vCPUs (Intel Xeon).", "r²SCAN+rVV10 single point of a slab in our DFT code (192 atoms): 1,004 s on 16 vCPUs (Intel Xeon)."]}